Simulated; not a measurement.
{"series": "C at the Σ5 (310)[001] symmetric tilt boundary of bcc metals", "what_changes": "the host", "about": "These values are gathered from the members' own records, and the series may have further members that aren't given here. A pair of members is compared in the methods that have both. The methods disagree on it if two put it in opposite orders, each by more than any stated margin, and it's otherwise too close to tell if one is within that margin. Signs are counted likewise. A percentage is null where the mean size is within the margin. Agreement between methods doesn't show that they're right.", "quantities": [{"quantity": "segregation energy, in eV: the guest's lowest form at the boundary less its lowest in the bulk, so negative where it's bound"}, {"quantity": "change in the ideal work of separation, in eV for each guest, when the boundary is parted into two free faces, with the guest in its lowest form on or just under either face", "methods_and_checks": ["r²SCAN relaxations, from a learned potential's search, with the other methods as single points on those structures, scaled to their own lattices. They're at 0 K, with one guest in a small periodic cell. In our tests on 14 cases in metals, twice the area moved the lowest segregation energy by 0.04 eV on average (6% of the mean size, and at most 0.20 eV), and the change in the work of separation by 0.05 eV on average (5% of the mean size, and at most 0.39 eV). Harder searches on other potentials found a form over 0.05 eV lower, in the bulk or at the boundary, in none of 40 random cases, and on the faces in 1 of 40. This sort passed its lab check, of the sign of a guest's effect on cohesion in metals. Most of those measurements are loose, and the size of the change is unchecked."], "agreement": {"margin": 0.05, "all methods": {"on_each_pair's_order": {"agree": 6, "disagree": 0}}, "PBEsol against r²SCAN": {"on_each_pair's_order": {"agree": 6, "disagree": 0}, "mean_difference": 0.158, "mean_absolute_difference_as_percent_of_the_mean_size": 34.2}, "RPBE against r²SCAN": {"on_each_pair's_order": {"agree": 6, "disagree": 0}, "mean_difference": -0.0325, "mean_absolute_difference_as_percent_of_the_mean_size": 8.2}}}]}